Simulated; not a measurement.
{"property": "binding of a point defect to a dislocation", "host": "Nb", "host_structure": "bcc", "dislocation": "1/2⟨111⟩ edge dislocation", "burgers_vector": "1/2⟨111⟩, 2.83 Å long", "line": "⟨112⟩", "glide_plane": "{110}", "defect": "interstitial He", "series": ["Interstitials at the 1/2⟨111⟩ edge dislocation in Nb, by defect", "Interstitial He at the dislocations of Nb, by dislocation", "Interstitial He at the 1/2⟨111⟩ edge dislocation in bcc elements, by host"], "definition": "The defect's energy in the perfect crystal less that at its best place found at the core, each over the same cell without it, so that a positive value means attraction. The defect is defined by the atoms added and removed, and may take any shape.", "cell": "A periodic cell of 414 atoms, 8.0 Å long along the line, has two straight dislocations of opposite sign. Each lies 20 Å from the nearest other, and the cell was strained to cancel its mean normal stresses across the line, which leaves shear stresses of up to 0.2 GPa. One dislocation takes the defect.", "method": "Plane-wave PAW DFT in our DFT code, at 0 K, with no vibrations or spin–orbit coupling. Every run has a cutoff of 330 eV (the middle of its fade, and below the program's default for many elements) and Gaussian smearing of 0.25 eV. PBEsol relaxed the structures, at its own lattice. The values in r²SCAN and RPBE are single points on those, scaled to each one's own volume. Each supercell's energy follows our DFT code's search for lower electronic states, magnetic ones included. The reference is a perfect supercell of 216 atoms with the same length along the line. Forces are under 0.02 eV/Å, with the atoms over 11 Å across the line from the defect held, on a 1×1×2 k-mesh that is shifted by a quarter step. Half-shifted meshes of 2×2×8 and 3×3×8 in the two cells, run from the same moments with no new search, change PBEsol's binding by +0.01 eV, which is added to each method's value. They also decide between places within 0.08 eV.", "search": "At the core the learned potential PET-MAD made 88 relaxations, from unlike hollows and other places and from random leaps. DFT relaxed 4 structures: the lowest of those. The perfect crystal was searched likewise, with 1 in DFT.", "known_errors": "This kind of calculation narrowly missed its check against measurements. r²SCAN gave 9 of 13 bindings within a factor of 1.5 (median error 18%), while H in Al, N in Fe, O in Ta and Ag in Al were 36 to 70% too weak. Differences between like cases had 13 of 16 signs right, but a median error of 53%, where 50% was allowed. That covers only the hosts Al, Fe, Ni, Cu, Ag, Ta and W. In a test with embedded-atom potentials, this cell bound a vacancy 8% more strongly in W and 2% more strongly in Fe than a cell over twice as wide. In 5 DFT repeats, a line at least half as long again changed the binding by 0.015 eV (3%) on average. In 11 random cases, a search twice as wide and from another seed changed none by over 0.03 eV (3%). On nine bindings in Al, Cu, Mo and W, eight of them in smaller cells, r²SCAN in VASP differed by 0.012 eV (2%) on average, and by at most 0.035 eV (9%). On 27 in Al, Nb and Ta it differed by 0.029 eV (4%) on average, and most for Fe, whose moments differed too: by 0.12 eV (14%) in Ta, and by 0.23 eV in Nb, where our DFT code found no binding. In 58 tests of r²SCAN, PBEsol and RPBE on small cells, these settings gave forces within 0.5% of those at 600 eV with the default cores.", "binding_energy_eV": {"PBEsol": 0.54, "r²SCAN": 0.5, "RPBE": 0.6}, "agreement": "All find attraction. They span 0.10 eV, or 18% of their mean size.", "by_place": {"about": "PBEsol's binding at each unlike place that it relaxed, on the relaxations' mesh, plus the finer meshes' change of the best place's binding. So the other rows can be 0.1 eV off.", "columns": ["x from the core's middle (Å)", "y", "the clean site's volume (% over the crystal's)", "nearest atoms", "binding (eV)"], "rows": [[-0.3, 1.6, 4.8, "3 Nb at 2.01–2.21 Å", 0.54], [0.7, 1.8, 4.9, "4 Nb at 2.01–2.50 Å", 0.53]]}, "structures_in_PBEsol": {"about": "Of the main states. Atoms are given in Å from the guest, with z along the line, and at the core y normal to {110}. The crystal's nearest neighbours are 2.83 Å apart. An interstitial's clean site is the six nearest atoms of the clean cell. A Löwdin charge depends on its basis, and suits only a comparison of the two places.", "clean_core": {"atoms_unlike_the_crystal's_by_common_neighbour_analysis_in_8.02_ang_of_line": {"other": 13}}, "at_the_core": {"ang_from_the_core's_middle": 1.6, "side": "away from the extra half-plane (stretched)", "clean_site's_Voronoi_volume_percent_over_the_crystal's": 4.8, "nearest_atoms": "3 Nb at 2.01–2.21 Å", "host_atoms_that_moved_over_0.3_bonds": 0, "Lowdin_charge_e": 0.18, "moment_added_to_the_cell_muB": 0.0, "atoms": ["He 0.00 0.00 0.00", "Nb -1.77 0.23 -0.93", "Nb -0.53 0.20 1.97", "Nb 2.02 0.23 -0.86", "Nb -0.71 -2.40 0.47", "Nb 0.66 2.47 0.55", "Nb 1.85 -2.28 0.62", "Nb -0.37 2.43 -2.14", "Nb 1.01 -2.31 -2.08", "Nb 2.83 0.26 1.91", "Nb -2.39 2.48 0.50", "Nb -1.53 -2.24 -2.23", "Nb 0.65 0.19 -3.46", "Nb -3.25 -2.07 0.48", "Nb 0.15 -2.32 3.19", "Nb -3.63 0.37 1.84", "Nb 2.68 2.47 -2.14", "Nb -1.38 2.44 3.20"]}, "in_the_perfect_crystal": {"nearest_atoms": "4 Nb at 1.99–2.00 Å", "host_atoms_that_moved_over_0.3_bonds": 0, "Lowdin_charge_e": 0.24, "moment_added_to_the_cell_muB": 0.0, "atoms": ["He 0.00 0.00 0.00", "Nb -0.50 -1.89 -0.34", "Nb 0.50 0.64 -1.81", "Nb -1.54 0.64 1.09", "Nb 1.56 0.62 1.08", "Nb -2.39 0.60 -1.67", "Nb 2.39 -1.76 -0.33", "Nb 0.49 -1.76 2.37", "Nb -0.48 2.94 -0.33", "Nb -0.48 0.60 3.66", "Nb -1.42 -1.74 -3.00", "Nb 1.43 -1.74 -3.00", "Nb -3.31 -1.74 -0.32", "Nb 0.48 2.91 2.33", "Nb 3.32 0.58 -1.68", "Nb 2.38 2.91 -0.33", "Nb -2.37 -1.74 2.37"]}}, "run_times": ["PBEsol relaxation of the host alone in the dipole's cell, with a search for lower electronic states, in our DFT code (414 atoms): 116 s on one H200.", "a search of a defect's sites and shapes, with the learned potential PET-MAD, 2 runs (216 to 414 atoms): 180 to 307 s each on 16 vCPUs (AMD EPYC, Intel Xeon).", "PBEsol relaxation of the defect in the dipole's cell, with a search for lower electronic states, in our DFT code, 4 runs (415 atoms): 86 to 95 s each on one H100.", "PBEsol single point of the host alone in the dipole's cell, on a finer mesh, in our DFT code (414 atoms): 38 s on one H200.", "PBEsol single point of the defect in the dipole's cell, on a finer mesh, in our DFT code, 2 runs (415 atoms): 35 s each on one H100.", "r²SCAN single point of the defect in the dipole's cell, with a search for lower electronic states, in our DFT code (415 atoms): 125 s on one H100.", "r²SCAN single point of the host alone in the dipole's cell, with a search for lower electronic states, in our DFT code (414 atoms): 129 s on one H200.", "RPBE single point of the defect in the dipole's cell, with a search for lower electronic states, in our DFT code (415 atoms): 69 s on one H100.", "RPBE single point of the host alone in the dipole's cell, with a search for lower electronic states, in our DFT code (414 atoms): 71 s on one H200.", "PBEsol relaxation of the host alone in the perfect supercell, with a search for lower electronic states, in our DFT code (216 atoms): 700 s on 16 vCPUs (AMD EPYC).", "PBEsol relaxation of the defect in the perfect supercell, with a search for lower electronic states, in our DFT code (217 atoms): 28 s on one H100.", "PBEsol single point of the host alone in the perfect supercell, on a finer mesh, in our DFT code (216 atoms): 21 s on one H100.", "PBEsol single point of the defect in the perfect supercell, on a finer mesh, in our DFT code (217 atoms): 22 s on one H100.", "r²SCAN single point of the defect in the perfect supercell, with a search for lower electronic states, in our DFT code (217 atoms): 41 s on one H100.", "r²SCAN single point of the host alone in the perfect supercell, with a search for lower electronic states, in our DFT code (216 atoms): 1,502 s on 16 vCPUs (AMD EPYC).", "RPBE single point of the defect in the perfect supercell, with a search for lower electronic states, in our DFT code (217 atoms): 24 s on one H100.", "RPBE single point of the host alone in the perfect supercell, with a search for lower electronic states, in our DFT code (216 atoms): 779 s on 16 vCPUs (AMD EPYC)."]}